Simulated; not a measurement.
{"formula": "Fr2KLaF6", "space_group": "Fm-3m", "property": "orbital make-up of the electronic states", "method": {"name": "r²SCAN, with Löwdin's projections of the states", "program": "our DFT code", "known_error": "In our tests on 61 crystals, our DFT code and VASP agreed within 0.05 eV on a centre and 1 point on a share nine times in ten, but another choice of orbitals often changes a share by 10 to 60% of itself, and typically moves a centre by 0.1 eV, or by 0.3 for an early metal's d and 0.7 for a metal's p."}, "notes": ["Our DFT code projects the states on free atoms' orbitals, made orthogonal by Löwdin's method, and our own script averages over energy, so counts and shares are approximate.", "A shell's centre is the mean energy of the middle 80% of its filled states, over all its element's atoms, and its marks are the means around their 10% and 90% points. Its count includes its share of the bonds, so a formally empty shell has one too.", "What a shell has below the lowest energy that is counted, as in the 2s bands of N, O and F, is left out, so its count can be short.", "Energies are from the valence-band top, and states are counted down to −12 eV, or −17 for K 3p. A shell may have gaps between its marks, so its centre is a mean and needn't be a level. Weight in a distant band can pull a mark far out, and the centre too.", "The shares of the highest filled and the lowest empty state are means over any states that are degenerate with them. Those within 0.3 eV can differ, since a flatter band nearby can outweigh that state.", "The d shell of La is wide enough to take in part of the neighbours' states, so its weight in the filled states can be too high.", "The f shell of La is empty in the free atom, so its count is mixed in from other states, and its weight in the filled states depends much on the projection.", "The values leave out spin–orbit coupling.", "The remaining notes are on the crystal's structure and ground state.", "Nearly all the compounds of Fr from which the hull is built are copies of like elements' compounds, so a missing competing phase is likelier than usual.", "The gap of a halide in r²SCAN is typically 25 to 35% too narrow, by our tests."], "caution": "Some of these results are doubtful; see the notes after them.", "values": {"filled_shells": {"K 3p": {"electrons_per_atom": 6.0, "centre_eV": -8.85, "lower_mark_eV": -8.9, "upper_mark_eV": -8.8}, "La 5d": {"electrons_per_atom": 1.0, "centre_eV": -1.3, "lower_mark_eV": -3.1, "upper_mark_eV": -0.9}, "La 4f": {"electrons_per_atom": 0.2, "centre_eV": -0.48, "lower_mark_eV": -0.9, "upper_mark_eV": -0.1}, "F 2p": {"electrons_per_atom": 5.7, "centre_eV": -0.65, "lower_mark_eV": -1.4, "upper_mark_eV": -0.2}}, "shares_within_0.3_eV_of_the_valence_band_top_percent": {"F 2p": 92, "La 4f": 1, "the rest": 7}, "shares_within_0.3_eV_of_the_conduction_band_bottom_percent": {"F 2p": 1, "the rest": 99}, "shares_of_the_highest_filled_state_percent": {"F 2p": 92, "La 4f": 1, "the rest": 7}, "shares_of_the_lowest_empty_state_percent": {"the rest": 100}}, "structure": {"cell": {"a": 9.76}, "sites": [["Fr", "8c", 0.25, 0.25, 0.25], ["K", "4a", 0, 0, 0], ["La", "4b", 0.5, 0.5, 0.5], ["F", "24e", 0.2627, 0, 0]], "relaxed_in": "r²SCAN", "starting_structure": "a guess, made by putting other elements into another crystal's structure, with its cell estimated from like compounds, by learned potentials and a fit to DFT's volumes"}, "ground_state": {"method": "r²SCAN", "program": "our DFT code", "energy_above_hull_meV_per_atom": 15, "magnetic_order": "none"}, "notes_on_the_results": {"notes": ["The highest energy at which K 3p holds most of the states is −8.81 eV, and the next band begins 4.55 eV above that.", "The rest of the states lies in shells that aren't named, such as most elements' outer s, or in no orbital, as between the atoms. At the conduction-band bottom it is so large that the named shells are a poor description. Most metals' empty p shells aren't projected on, so their neighbours' counts and shares take in part of that weight."]}, "run_times": {"this_property": ["Our DFT code, r²SCAN single point with density of states (10 atoms, 5×5×5 k-mesh, 10×10×10 k-mesh for the density of states): 10 s on 16 vCPUs (Intel Xeon)."]}}